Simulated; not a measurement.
{"formula": "ScWIr6", "space_group": "P4/mmm", "property": "Bader charges", "method": {"name": "r²SCAN, with Bader's analysis of the density", "program": "our DFT code", "known_error": "In our tests on over 100 crystals, our DFT code's and VASP's mean charges of an element differed by 0.01 e in the median, and by about 0.3 e at most, in perchlorates, where our DFT code's match a calculation with all the electrons."}, "notes": ["A Bader charge is not an oxidation state: in a salt it's usually smaller, and in an alloy it also counts how the atoms share the space.", "Our own script averages the atoms' charges, and gives any maximum of the density on a bond between two like atoms of a non-metal or metalloid to those atoms.", "Electrons between the atoms, as in an electride, count as an atom's unless the density has a maximum there.", "The values leave out spin–orbit coupling."], "structure": {"cell": {"a": 5.503, "c": 3.885}, "sites": [["Sc", "1a", 0, 0, 0], ["W", "1c", 0.5, 0.5, 0], ["Ir", "2f", 0, 0.5, 0], ["Ir", "4k", 0.2569, 0.2569, 0.5]], "relaxed_in": "r²SCAN", "starting_structure": "a guess, made by putting other elements into another crystal's structure, and relaxing or resizing it with learned potentials"}, "values": {"mean_charges_e": {"Sc": 1.64, "W": 1.39, "Ir": -0.51}, "mean_basin_volumes_Å3": {"Sc": 8.7, "W": 11.9, "Ir": 16.2}}, "ground_state": {"method": "r²SCAN", "program": "our DFT code", "energy_above_hull_meV_per_atom": 0, "magnetic_order": "none"}, "run_times": {"this_property": ["Our DFT code, r²SCAN single point with Bader charges (8 atoms, 784 k-points): 24 s on 4 vCPUs (AMD EPYC)."]}}